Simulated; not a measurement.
{"formula": "FrNbCl6", "space_group": "C2/c", "property": "effective masses", "method": {"name": "r²SCAN+rVV10 without spin–orbit coupling or phonons, as the bare bands' conductivity masses, averaged over each edge's carriers at 300 K", "program": "The DFT code and BoltzTraP2 26.3.1"}, "notes": ["A carrier's mass is the harmonic mean over directions.", "The distance to the next band is the least at one k-point, among the states within 0.1 eV of the edge.", "Spin–orbit coupling on its heavy atoms can change the masses markedly.", "Coordinates of k are in the reciprocal axes of the conventional cell.", "The remaining notes are on the crystal's structure and ground state.", "Nearly all the compounds of Fr from which the hull is built are copies of like elements' compounds, so a missing competing phase is likelier than usual.", "The gap of a halide in r²SCAN+rVV10 is typically 25 to 35% too narrow, by our tests."], "caution": "Some of these results are doubtful; see the notes after them.", "structure": {"cell": {"a": 12.206, "b": 6.27, "c": 12.308, "beta": 101.32}, "sites": [["Fr", "4e", 0, 0.1093, 0.25], ["Nb", "4c", 0.25, 0.25, 0], ["Cl", "8f", 0.0804, 0.3915, 0.8987], ["Cl", "8f", 0.1531, 0.0582, 0.5393], ["Cl", "8f", 0.2155, 0.4166, 0.1627]], "relaxed_in": "r²SCAN+rVV10", "starting_structure": "a guess, made by putting other elements into another crystal's structure, with its cell estimated from like compounds, by learned potentials and a fit to DFT's volumes"}, "values": {"electron_mass_mₑ": 4.9, "electron_masses_by_direction_mₑ": {"along b": 4.5, "normal to the ab plane": 4.6, "along a": 5.8}, "electron_density_of_states_mass_mₑ": 6.0, "effective_density_of_conduction_states_at_300_K_per_cm3": 3.7e+20, "conduction_bottom_at": "zone-boundary point k = (0.5, 0.5, −0.5)", "distance_to_the_next_conduction_band_eV": 0.0, "hole_mass_mₑ": 8.8, "hole_masses_by_direction_mₑ": {"at 19° from the normal to the ab plane": 5.7, "along b": 12, "at 19° from a": 13}, "hole_density_of_states_mass_mₑ": 13, "effective_density_of_valence_states_at_300_K_per_cm3": 1.1e+21, "valence_top_at": "near k = (0.25, 0.03, −0.17)", "distance_to_the_next_valence_band_eV": 0.0}, "ground_state": {"method": "r²SCAN+rVV10", "program": "dft", "energy_above_hull_meV_per_atom": 0, "magnetic_order": "none"}, "notes_on_the_results": {"on_the_method": {"known_error": "We have no test on bands as narrow as its electrons' and holes', whose masses depend strongly on the functional, and whose real carriers often hop as small polarons."}}, "run_times": {"this_property": ["r²SCAN+rVV10 single point with band energies, 5 runs (16 atoms, 24 k-points): from 20 s (bands at 43 k-points) to 48 s (bands at 279 k-points) on 16 vCPUs, summing to 3.2 min.", "r²SCAN+rVV10 single point with band energies (16 atoms, 24 k-points, bands at 1 k-point): 56 s on 4 vCPUs (Intel Xeon).", "BoltzTraP2, band interpolation and Boltzmann transport (16 atoms, 17 bands, 521 irreducible k-points): 9 s on 4 vCPUs (AMD EPYC).", "Together these used 55 vCPU-minutes."]}}